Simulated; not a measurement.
{"material": "P-4m2 AlInAs₂(100) [zincblende (110)] on Fm-3m SrSe(100)", "family": "junctions of semiconductors and insulators", "design": {"substrate": "SrSe", "film": "AlInAs2", "fit": 1}, "method": "One abrupt interface between two stoichiometric slabs in vacuum, at 0 K, with the film strained to the substrate. Indices are on the axes of each space group's standard setting. Each crystal was relaxed beforehand in r²SCAN+rVV10 in VASP. The learned potential PET-MAD ranked its faces and endings, and with D3 chose the arrangement, and but for magnetic metals and some other magnets set the film's thinning and inner displacements and each slab's far face, which DFT holds as they are. r²SCAN+rVV10 in our DFT code (PAW, 480 eV, dipole correction) relaxed up to 6 Å on each side of the interface, and the same atoms of each slab alone, for up to three pairs of endings. The values are those of the pair with the highest work of separation less the cost of its two cuts, which is the potential's less what the bare slabs gain in DFT. Band edges are those of the unstrained bulk crystals in HSE06, plus any spin–orbit shift from r²SCAN in VASP, lined up by the atoms' potentials in each slab's middle, and followed to the interface along any field there.", "check_against_measurements": {"summary": "The valence offsets were compared with published measurements on 103 pairs, whatever face was measured, and the conduction offsets on 40, many of them derived from measured gaps. They were 0.91 and 0.93 eV off (root mean square). Half of the valence offsets were within 0.38 eV, but 19 missed by over 1 eV, and the worst by 3.9 eV. Sorted afterwards, those with a face that is said to be made neutral by a partly filled plane, or with a warning of a field, did no better than predicting no change, and those with a gap of over 6 eV were about 1.2 eV off. The work and the dipole are unchecked. About a fifth of the library was added after this comparison: most of its magnets, ordered alloys and semimetals, every crystal of over 24 atoms, and those with Pr, Nd or a noble gas.", "properties": {"valence offset": {"bar": "missed, with a mean error in a change of 0.92 eV, against a bar of 0.35 and 1.76 for predicting no change", "least_change_taken_as_resolved": "0.95 eV"}, "conduction offset": {"bar": "missed, with a mean error in a change of 0.70 eV, against a bar of 0.35 and 1.42 for predicting no change", "least_change_taken_as_resolved": "0.95 eV"}}}, "known_limit": "Our DFT code often warns that a k-mesh, which is shifted off Γ, lacks the crystal's symmetry. For 107 bulk crystals with that warning, the HSE06 gaps were within 0.1 eV of VASP's. Its effect on the slabs is untested.", "warnings": ["Under this face, AlInAs₂'s ordered cell has planes with unlike shares of In and Al, where a random alloy's are alike. So its bare levels and the values belong to this ordering and ending, and needn't be the alloy's.", "AlInAs₂ is a small ordered cell, which stands for a crystal whose mixed atoms are usually disordered. Its gap and band edges may differ from a random one's by a few tenths of an eV.", "Nothing tests how far the two crystals would react in time, or whether this interface could be grown. Other faces, endings or oxygen contents can give very different values."], "substrate": {"formula": "SrSe", "space_group": "Fm-3m", "lattice_lengths_A": [6.251, 6.251, 6.251], "face": "(100)", "cells_in_the_ending": 1, "outer_planes_before_relaxing": "SrSe, SrSe at 3.1 Å", "on_the_relaxed_bare_face": "each element's outermost atom lies at a depth of 0.0 Å for Se and 0.1 Å for Sr", "hse06_gap_eV": 2.94, "r2scan_rvv10_gap_without_spin_orbit_coupling_eV": 2.6, "spin_orbit_coupling_included": true, "bare_ionisation_energy_eV": 4.91, "bare_electron_affinity_eV": 1.97}, "film": {"formula": "AlInAs2", "space_group": "P-4m2", "lattice_lengths_A": [4.14, 4.14, 5.898], "face": "(100)", "cells_in_the_ending": 1, "outer_planes_before_relaxing": "InAs, AlAs at 2.1 Å", "on_the_relaxed_bare_face": "each element's outermost atom lies at a depth of 0.0 Å for As, 0.7 Å for In and 2.2 Å for Al", "note": "The lattice lengths are the unstrained crystal's, and the bare levels the strained film's.", "hse06_gap_eV": 1.4, "r2scan_rvv10_gap_without_spin_orbit_coupling_eV": 1.22, "spin_orbit_coupling_included": true, "bare_ionisation_energy_eV": 5.24, "bare_electron_affinity_eV": 3.84}, "fit": "5 cells of AlInAs₂(100) on 6 of SrSe(100), with [02-1] along [01-3], in 117.2 Å² and 192 atoms; the film is strained by +0.5% and −4.5% in the plane and +1.0% along its normal", "values": {"valence_offset_eV": 0.78, "conduction_offset_eV": -0.76, "work_of_separation_J_per_m2": 0.38, "shortest_distance_across_A": 2.79, "interface_dipole_eV": 1.11, "alignment": "straddling (type I), with the lower conduction edge in AlInAs₂ and the higher valence edge in AlInAs₂"}, "standard_errors": {"work_of_separation_J_per_m2": 0.01, "valence_offset_eV": 0.05, "conduction_offset_eV": 0.05, "interface_dipole_eV": 0.01, "shortest_distance_across_A": 0.16}, "definitions": {"valence_offset_eV": "The film's valence edge less the substrate's.", "conduction_offset_eV": "The film's conduction edge less the substrate's.", "work_of_separation_J_per_m2": "The energy to part the interface into two relaxed slabs, with the film still strained.", "shortest_distance_across_A": "The shortest distance between an atom of the substrate and one of the film.", "interface_dipole_eV": "How far joining raises the film's levels against the substrate's, from where a common vacuum level puts them.", "standard_errors": "Rough allowances for tied endings, a field in a slab, charge in r²SCAN's bands or a semimetal's gap on the k-mesh. They aren't statistical, and leave out the method's own error."}, "search": ["the learned potential PET-MAD, with D3's dispersion, relaxed 32 placings of 2 pairs of endings, and has a work of separation of 0.34 J/m² for this one", "SrSe ends, before relaxing and in one cell of its face, in SrSe, SrSe at 3.1 Å", "AlInAs₂ ends, before relaxing and in one cell of its face, in InAs, AlAs at 2.1 Å", "AlInAs₂'s indices are on its ordered cell's axes, and its (100) is the (110) face of its parent zincblende"], "other_endings": ["in the same DFT with AlInAs₂ ending in AlAs, InAs at 2.1 Å, which ranks 0.03 J/m² behind: valence offset +0.68 eV, conduction offset −0.86 eV, dipole +1.12 eV and work of separation 0.35 J/m², with a bare ionisation energy of 5.36 eV for AlInAs₂ and Al–Se nearest across (its joined cell's furthest atom, of Se, moved 0.87 Å)", "another pair of endings ties with the first, in this ranking or in the potential's alone, so its values could have come first"], "bonding": "shortest distance across 2.79 Å (In–Se, the film's atom first); contacts within 1.17 times their covalent radii and 0.7 Å of both atoms' shortest: In–Se 1.7 per nm² at 2.79–2.91 Å, As–Sr 3.4 per nm² at 3.09–3.50 Å, In–Sr 1.7 per nm² at 3.85–3.86 Å", "structure": {"cell_A": [[4.42, 8.84, 0.0], [-8.84, 8.84, 0.0], [0.0, 0.0, 56.0]], "symbols": "Sr Se Sr Se Sr Se Sr Se Sr Se Sr Se Sr Se Sr Se Sr Se Sr Se Sr Se Sr Se Sr Se Sr Se Sr Se Sr Se Sr Se Sr Se Sr Se Sr Se Sr Se Sr Se Sr Se Sr Se Sr Se Sr Se Sr Se Sr Se Sr Se Sr Se Sr Se Sr Se Sr Se Sr Se Sr Se Sr Se Al As In As Al As In As Al As In As Al As In As Al As In As Al As In As Al As In As Al As In As Al As In As Al As In As Al As In As Al As In As Al As In As Al As In As Al As In As Al As In As Al As In As Al As In As Al As In As Al As In As Al As In As Al As In As Al As In As Al As In As Al As In As Al As In As Al As In As Al As In As Al As In As Al As In As", "substrate_atoms": 72, "positions_from_the_learned_potential_A": [[-2.21, 6.63, 7.07], [-4.42, 4.42, 6.99], [-4.42, 4.43, 10.11], [-2.21, 6.63, 10.14], [-2.21, 6.63, 13.25], [-4.42, 4.42, 13.25], [-4.42, 4.42, 16.37], [-2.21, 6.63, 16.37], [-2.17, 6.61, 19.54], [0.02, 13.23, 19.46], [-4.35, 4.37, 22.52], [-2.13, 6.59, 22.66], [-2.21, 11.05, 7.07], [-4.42, 8.84, 6.99], [-4.42, 8.85, 10.11], [-2.21, 11.05, 10.14], [-2.21, 11.05, 13.25], [-4.42, 8.84, 13.25], [-4.42, 8.84, 16.37], [-2.21, 11.05, 16.37], [-2.25, 11.09, 19.53], [-4.41, 8.86, 19.48], [-4.37, 8.7, 22.59], [-2.41, 11.21, 22.72], [-6.63, 6.63, 7.07], [-4.42, 13.27, 6.99], [-4.42, 13.27, 10.11], [-6.63, 6.63, 10.14], [-2.21, 15.47, 13.25], [-4.42, 13.26, 13.25], [-4.42, 13.26, 16.37], [-2.21, 15.47, 16.37], [-2.2, 15.45, 19.44], [-4.47, 13.26, 19.55], [-4.49, 13.49, 22.76], [-6.51, 6.55, 22.38], [-6.63, 11.05, 7.07], [0.0, 0.0, 6.99], [-8.84, 8.85, 10.11], [-6.63, 11.05, 10.14], [-6.63, 11.05, 13.25], [-0.0, 0.0, 13.25], [-0.0, 0.0, 16.37], [-6.63, 11.05, 16.37], [-6.62, 11.04, 19.52], [-8.8, 8.84, 19.47], [-4.41, 17.6, 22.57], [-6.63, 10.92, 23.1], [2.21, 6.63, 7.07], [0.0, 4.42, 6.99], [0.0, 4.43, 10.11], [2.21, 6.63, 10.14], [2.21, 6.63, 13.25], [0.0, 4.42, 13.25], [0.0, 4.42, 16.37], [2.21, 6.63, 16.37], [2.18, 6.65, 19.48], [0.04, 4.39, 19.53], [0.02, 4.4, 22.74], [2.15, 6.76, 22.46], [-2.21, 2.21, 7.07], [0.0, 8.84, 6.99], [0.0, 8.85, 10.11], [-2.21, 2.21, 10.14], [2.21, 11.05, 13.25], [0.0, 8.84, 13.25], [-0.0, 8.84, 16.37], [2.21, 11.05, 16.37], [2.23, 11.03, 19.48], [-0.06, 8.88, 19.5], [-0.01, 8.93, 22.66], [2.25, 10.99, 22.47], [-0.66, 2.26, 48.22], [-7.23, 10.98, 49.01], [-6.62, 9.75, 46.75], [-1.44, 3.82, 46.54], [-0.84, 2.62, 44.49], [-7.28, 11.08, 44.55], [-6.6, 9.71, 42.43], [-1.43, 3.8, 42.43], [-0.85, 2.63, 40.34], [-7.3, 11.1, 40.34], [-6.6, 9.71, 38.25], [-1.43, 3.8, 38.25], [-0.85, 2.63, 36.16], [-7.3, 11.1, 36.16], [-6.6, 9.71, 34.07], [-1.43, 3.8, 34.07], [-0.85, 2.63, 31.98], [-7.3, 11.1, 31.98], [-6.61, 9.69, 29.88], [-1.43, 3.8, 29.89], [-0.79, 2.64, 27.81], [-7.26, 11.06, 27.74], [-6.53, 9.67, 25.65], [-1.32, 3.66, 25.63], [-3.32, 7.57, 48.22], [-1.04, 7.44, 49.01], [-0.43, 6.21, 46.75], [-4.09, 9.13, 46.54], [-3.49, 7.92, 44.49], [-1.09, 7.54, 44.55], [-0.41, 6.18, 42.43], [-4.09, 9.11, 42.43], [-3.5, 7.94, 40.34], [-1.11, 7.56, 40.34], [-0.41, 6.18, 38.25], [-4.09, 9.11, 38.25], [-3.5, 7.94, 36.16], [-1.11, 7.56, 36.16], [-0.41, 6.18, 34.07], [-4.09, 9.11, 34.07], [-3.5, 7.94, 31.98], [-1.11, 7.56, 31.98], [-0.37, 6.16, 29.94], [-4.08, 9.14, 29.92], [-3.56, 7.99, 27.82], [-1.15, 7.63, 27.88], [-0.27, 5.86, 26.31], [-4.07, 8.88, 25.64], [-5.97, 12.87, 48.22], [-3.7, 12.75, 49.01], [-3.08, 11.51, 46.75], [2.09, 5.59, 46.54], [-6.15, 13.23, 44.49], [-3.74, 12.84, 44.55], [-3.06, 11.48, 42.43], [2.1, 5.57, 42.43], [-6.16, 13.24, 40.34], [-3.76, 12.87, 40.34], [-3.06, 11.48, 38.25], [2.1, 5.57, 38.25], [-6.16, 13.24, 36.16], [-3.76, 12.87, 36.16], [-3.06, 11.48, 34.07], [2.1, 5.57, 34.07], [-6.16, 13.24, 31.98], [-3.76, 12.87, 31.98], [-3.11, 11.56, 29.79], [2.14, 5.53, 29.87], [-6.12, 13.19, 27.76], [-3.7, 12.83, 27.54], [-2.82, 11.11, 25.65], [2.14, 5.4, 25.63], [0.22, 9.34, 48.22], [2.49, 9.21, 49.01], [3.11, 7.98, 46.75], [-0.56, 10.89, 46.54], [0.04, 9.69, 44.49], [2.44, 9.31, 44.55], [3.12, 7.94, 42.43], [-0.55, 10.88, 42.43], [0.03, 9.71, 40.34], [2.43, 9.33, 40.34], [3.12, 7.94, 38.25], [-0.55, 10.88, 38.25], [0.03, 9.71, 36.16], [2.43, 9.33, 36.16], [3.12, 7.94, 34.07], [-0.55, 10.88, 34.07], [0.03, 9.71, 31.98], [2.43, 9.33, 31.98], [3.16, 7.91, 29.96], [-0.59, 10.9, 29.93], [0.02, 9.75, 27.86], [2.41, 9.37, 27.92], [3.24, 7.59, 26.31], [-0.31, 10.66, 25.63], [-2.43, 14.64, 48.22], [-4.58, 5.68, 49.01], [-3.96, 4.44, 46.75], [-3.21, 16.2, 46.54], [-2.61, 14.99, 44.49], [-4.63, 5.77, 44.55], [-3.95, 4.41, 42.43], [-3.2, 16.18, 42.43], [-2.62, 15.01, 40.34], [-4.64, 5.79, 40.34], [-3.95, 4.41, 38.25], [-3.2, 16.18, 38.25], [-2.62, 15.01, 36.16], [-4.64, 5.79, 36.16], [-3.95, 4.41, 34.07], [-3.2, 16.18, 34.07], [-2.62, 15.01, 31.98], [-4.64, 5.79, 31.98], [-3.96, 4.41, 29.92], [-3.18, 16.13, 29.86], [-2.71, 15.07, 27.65], [-4.71, 5.84, 27.84], [-3.73, 4.06, 26.32], [-3.23, 16.13, 25.49]], "relaxed_positions_A": [[-2.21, 6.63, 7.07], [-4.42, 4.42, 6.99], [-4.42, 4.43, 10.11], [-2.21, 6.63, 10.14], [-2.21, 6.63, 13.25], [-4.42, 4.42, 13.25], [-4.42, 4.42, 16.37], [-2.21, 6.63, 16.37], [-2.17, 6.62, 19.53], [0.02, 13.24, 19.47], [-4.35, 4.4, 22.52], [-2.12, 6.6, 22.69], [-2.21, 11.05, 7.07], [-4.42, 8.84, 6.99], [-4.42, 8.85, 10.11], [-2.21, 11.05, 10.14], [-2.21, 11.05, 13.25], [-4.42, 8.84, 13.25], [-4.42, 8.84, 16.37], [-2.21, 11.05, 16.37], [-2.25, 11.09, 19.51], [-4.4, 8.86, 19.49], [-4.37, 8.72, 22.58], [-2.41, 11.22, 22.76], [-6.63, 6.63, 7.07], [-4.42, 13.27, 6.99], [-4.42, 13.27, 10.11], [-6.63, 6.63, 10.14], [-2.21, 15.47, 13.25], [-4.42, 13.26, 13.25], [-4.42, 13.26, 16.37], [-2.21, 15.47, 16.37], [-2.2, 15.45, 19.43], [-4.47, 13.26, 19.57], [-4.49, 13.49, 22.76], [-6.52, 6.57, 22.4], [-6.63, 11.05, 7.07], [0.0, 0.0, 6.99], [-8.84, 8.85, 10.11], [-6.63, 11.05, 10.14], [-6.63, 11.05, 13.25], [0.0, 0.0, 13.25], [0.0, 0.0, 16.37], [-6.63, 11.05, 16.37], [-6.62, 11.04, 19.49], [-8.8, 8.85, 19.47], [-4.41, 17.62, 22.55], [-6.63, 10.93, 23.13], [2.21, 6.63, 7.07], [0.0, 4.42, 6.99], [0.0, 4.43, 10.11], [2.21, 6.63, 10.14], [2.21, 6.63, 13.25], [0.0, 4.42, 13.25], [0.0, 4.42, 16.37], [2.21, 6.63, 16.37], [2.19, 6.66, 19.47], [0.04, 4.39, 19.54], [0.01, 4.39, 22.71], [2.16, 6.76, 22.48], [-2.21, 2.21, 7.07], [0.0, 8.84, 6.99], [0.0, 8.85, 10.11], [-2.21, 2.21, 10.14], [2.21, 11.05, 13.25], [0.0, 8.84, 13.25], [0.0, 8.84, 16.37], [2.21, 11.05, 16.37], [2.23, 11.03, 19.47], [-0.06, 8.88, 19.52], [0.0, 8.92, 22.66], [2.24, 11.0, 22.48], [-0.66, 2.26, 48.23], [-7.23, 10.97, 49.02], [-6.61, 9.74, 46.76], [-1.44, 3.81, 46.55], [-0.84, 2.61, 44.5], [-7.28, 11.07, 44.56], [-6.6, 9.7, 42.44], [-1.43, 3.8, 42.44], [-0.85, 2.63, 40.35], [-7.29, 11.09, 40.35], [-6.6, 9.7, 38.26], [-1.43, 3.8, 38.26], [-0.85, 2.63, 36.17], [-7.29, 11.09, 36.17], [-6.6, 9.7, 34.08], [-1.43, 3.8, 34.08], [-0.85, 2.63, 31.99], [-7.29, 11.09, 31.99], [-6.61, 9.68, 29.88], [-1.44, 3.79, 29.91], [-0.79, 2.65, 27.82], [-7.26, 11.04, 27.75], [-6.53, 9.68, 25.63], [-1.32, 3.64, 25.64], [-3.31, 7.56, 48.23], [-1.04, 7.44, 49.02], [-0.42, 6.2, 46.76], [-4.09, 9.12, 46.55], [-3.49, 7.91, 44.5], [-1.09, 7.53, 44.56], [-0.41, 6.17, 42.44], [-4.08, 9.1, 42.44], [-3.5, 7.93, 40.35], [-1.1, 7.56, 40.35], [-0.41, 6.17, 38.26], [-4.08, 9.1, 38.26], [-3.5, 7.93, 36.17], [-1.1, 7.56, 36.17], [-0.41, 6.17, 34.08], [-4.08, 9.1, 34.08], [-3.5, 7.93, 31.99], [-1.1, 7.56, 31.99], [-0.38, 6.16, 29.93], [-4.08, 9.14, 29.93], [-3.57, 7.98, 27.83], [-1.15, 7.63, 27.89], [-0.29, 5.89, 26.25], [-4.08, 8.86, 25.66], [-5.96, 12.87, 48.23], [-3.69, 12.74, 49.02], [-3.07, 11.51, 46.76], [2.1, 5.58, 46.55], [-6.14, 13.22, 44.5], [-3.74, 12.84, 44.56], [-3.06, 11.47, 42.44], [2.11, 5.56, 42.44], [-6.15, 13.24, 40.35], [-3.76, 12.86, 40.35], [-3.06, 11.47, 38.26], [2.11, 5.56, 38.26], [-6.15, 13.24, 36.17], [-3.76, 12.86, 36.17], [-3.06, 11.47, 34.08], [2.11, 5.56, 34.08], [-6.15, 13.24, 31.99], [-3.76, 12.86, 31.99], [-3.11, 11.56, 29.79], [2.14, 5.52, 29.88], [-6.14, 13.19, 27.76], [-3.72, 12.82, 27.54], [-2.82, 11.08, 25.63], [2.13, 5.38, 25.63], [0.22, 9.33, 48.23], [2.5, 9.2, 49.02], [3.11, 7.97, 46.76], [-0.55, 10.89, 46.55], [0.05, 9.68, 44.5], [2.45, 9.3, 44.56], [3.13, 7.94, 42.44], [-0.55, 10.87, 42.44], [0.04, 9.7, 40.35], [2.43, 9.32, 40.35], [3.13, 7.94, 38.26], [-0.55, 10.87, 38.26], [0.04, 9.7, 36.17], [2.43, 9.32, 36.17], [3.13, 7.94, 34.08], [-0.55, 10.87, 34.08], [0.04, 9.7, 31.99], [2.43, 9.32, 31.99], [3.16, 7.9, 29.95], [-0.6, 10.89, 29.94], [0.04, 9.75, 27.88], [2.42, 9.37, 27.92], [3.21, 7.6, 26.25], [-0.3, 10.64, 25.64], [-2.43, 14.63, 48.23], [-4.58, 5.67, 49.02], [-3.96, 4.43, 46.76], [-3.21, 16.19, 46.55], [-2.61, 14.99, 44.5], [-4.62, 5.76, 44.56], [-3.94, 4.4, 42.44], [-3.2, 16.17, 42.44], [-2.62, 15.0, 40.35], [-4.64, 5.79, 40.35], [-3.94, 4.4, 38.26], [-3.2, 16.17, 38.26], [-2.62, 15.0, 36.17], [-4.64, 5.79, 36.17], [-3.94, 4.4, 34.08], [-3.2, 16.17, 34.08], [-2.62, 15.0, 31.99], [-4.64, 5.79, 31.99], [-3.96, 4.41, 29.91], [-3.17, 16.12, 29.87], [-2.73, 15.06, 27.66], [-4.72, 5.83, 27.83], [-3.73, 4.06, 26.3], [-3.23, 16.13, 25.49]], "largest_force_eV_per_A": 0.05}, "run_times": ["structure search with the learned potential PET-MAD and D3 (192 atoms): 352 s on 16 vCPUs (AMD EPYC).", "r²SCAN+rVV10 potentials and edges of a bulk crystal in our DFT code, 2 runs (2 to 4 atoms): 4 to 7 s each on 16 vCPUs (AMD EPYC, Intel Xeon).", "HSE06 band edges of a bulk crystal in our DFT code, 2 runs (2 to 4 atoms): 6 to 7 s each on 16 vCPUs (AMD EPYC).", "r²SCAN+rVV10 relaxation of a slab in our DFT code, 5 runs (72 to 192 atoms): 48 to 754 s each on 16 vCPUs (AMD EPYC, Intel Xeon).", "r²SCAN+rVV10 single point of a slab in our DFT code, 5 runs (72 to 192 atoms): 36 to 334 s each on 16 vCPUs (AMD EPYC)."]}